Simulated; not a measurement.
{"material": "Fm-3m BaF₂(111) on Fm-3m RbI(100)", "family": "junctions of semiconductors and insulators", "design": {"substrate": "RbI", "film": "BaF2", "fit": 1}, "method": "One abrupt interface between two stoichiometric slabs in vacuum, at 0 K, with the film strained to the substrate. Indices are on the axes of each space group's standard setting. Each crystal was relaxed beforehand in r²SCAN+rVV10 in VASP. The learned potential PET-MAD ranked its faces and endings, and with D3 chose the arrangement, and but for magnetic metals and some other magnets set the film's thinning and inner displacements and each slab's far face, which DFT holds as they are. r²SCAN+rVV10 in our DFT code (PAW, 480 eV, dipole correction) relaxed up to 6 Å on each side of the interface, and the same atoms of each slab alone, for up to three pairs of endings. The values are those of the pair with the highest work of separation less the cost of its two cuts, which is the potential's less what the bare slabs gain in DFT. Band edges are those of the unstrained bulk crystals in HSE06, plus any spin–orbit shift from r²SCAN in VASP, lined up by the atoms' potentials in each slab's middle, and followed to the interface along any field there.", "check_against_measurements": {"summary": "The valence offsets were compared with published measurements on 103 pairs, whatever face was measured, and the conduction offsets on 40, many of them derived from measured gaps. They were 0.91 and 0.93 eV off (root mean square). Half of the valence offsets were within 0.38 eV, but 19 missed by over 1 eV, and the worst by 3.9 eV. Sorted afterwards, those with a face that is said to be made neutral by a partly filled plane, or with a warning of a field, did no better than predicting no change, and those with a gap of over 6 eV were about 1.2 eV off. The work and the dipole are unchecked. About a fifth of the library was added after this comparison: most of its magnets, ordered alloys and semimetals, every crystal of over 24 atoms, and those with Pr, Nd or a noble gas.", "properties": {"valence offset": {"bar": "missed, with a mean error in a change of 0.92 eV, against a bar of 0.35 and 1.76 for predicting no change", "least_change_taken_as_resolved": "0.95 eV"}, "conduction offset": {"bar": "missed, with a mean error in a change of 0.70 eV, against a bar of 0.35 and 1.42 for predicting no change", "least_change_taken_as_resolved": "0.95 eV"}}}, "known_limit": "Our DFT code often warns that a k-mesh, which is shifted off Γ, lacks the crystal's symmetry. For 107 bulk crystals with that warning, the HSE06 gaps were within 0.1 eV of VASP's. Its effect on the slabs is untested.", "warnings": ["Nothing tests how far the two crystals would react in time, or whether this interface could be grown. Other faces, endings or oxygen contents can give very different values."], "substrate": {"formula": "RbI", "space_group": "Fm-3m", "lattice_lengths_A": [7.315, 7.315, 7.315], "face": "(100)", "cells_in_the_ending": 1, "outer_planes_before_relaxing": "RbI, RbI at 3.7 Å", "on_the_relaxed_bare_face": "each element's outermost atom lies at a depth of 0.0 Å for I and 0.1 Å for Rb", "hse06_gap_eV": 4.61, "r2scan_rvv10_gap_without_spin_orbit_coupling_eV": 4.42, "spin_orbit_coupling_included": true, "bare_ionisation_energy_eV": 5.91, "bare_electron_affinity_eV": 1.3}, "film": {"formula": "BaF2", "space_group": "Fm-3m", "lattice_lengths_A": [6.155, 6.155, 6.155], "face": "(111)", "cells_in_the_ending": 1, "outer_planes_before_relaxing": "F, Ba at 0.9 Å, F at 1.8 Å", "on_the_relaxed_bare_face": "each element's outermost atom lies at a depth of 0.0 Å for F and 0.9 Å for Ba", "note": "The lattice lengths are the unstrained crystal's, and the bare levels the strained film's.", "hse06_gap_eV": 8.84, "r2scan_rvv10_gap_without_spin_orbit_coupling_eV": 7.31, "spin_orbit_coupling_included": true, "bare_ionisation_energy_eV": 9.1, "bare_electron_affinity_eV": 0.26}, "fit": "5 cells of BaF₂(111) on 3 of RbI(100), with [1-21] along [001], in 80.3 Å² and 120 atoms; the film is strained by +0.8% and −3.0% in the plane and +1.1% along its normal", "values": {"valence_offset_eV": -3.1, "conduction_offset_eV": 1.13, "work_of_separation_J_per_m2": 0.23, "shortest_distance_across_A": 2.88, "interface_dipole_eV": 0.09, "alignment": "straddling (type I), with the lower conduction edge in RbI and the higher valence edge in RbI"}, "standard_errors": {}, "definitions": {"valence_offset_eV": "The film's valence edge less the substrate's.", "conduction_offset_eV": "The film's conduction edge less the substrate's.", "work_of_separation_J_per_m2": "The energy to part the interface into two relaxed slabs, with the film still strained.", "shortest_distance_across_A": "The shortest distance between an atom of the substrate and one of the film.", "interface_dipole_eV": "How far joining raises the film's levels against the substrate's, from where a common vacuum level puts them."}, "search": ["the learned potential PET-MAD, with D3's dispersion, relaxed 32 placings, and has a work of separation of 0.27 J/m² for this one", "RbI ends, before relaxing and in one cell of its face, in RbI, RbI at 3.7 Å", "BaF₂ ends, before relaxing and in one cell of its face, in F, Ba at 0.9 Å, F at 1.8 Å"], "other_endings": [], "bonding": "shortest distance across 2.88 Å (F–Rb, the film's atom first); contacts within 1.17 times their covalent radii and 0.7 Å of both atoms' shortest: F–Rb 2.5 per nm² at 2.88–2.96 Å, Ba–I 5.0 per nm² at 3.80–4.14 Å", "structure": {"cell_A": [[5.173, 5.173, 0.0], [-10.345, 5.173, 0.0], [0.0, 0.0, 50.4]], "symbols": "Rb I Rb I Rb I Rb I Rb I Rb I Rb I Rb I Rb I Rb I Rb I Rb I Rb I Rb I Rb I F Ba F F Ba F F Ba F F Ba F F Ba F F Ba F F Ba F F Ba F F Ba F F Ba F F Ba F F Ba F F Ba F F Ba F F Ba F F Ba F F Ba F F Ba F F Ba F F Ba F F Ba F F Ba F F Ba F F Ba F F Ba F F Ba F F Ba F F Ba F F Ba F F Ba F", "substrate_atoms": 30, "positions_from_the_learned_potential_A": [[-5.17, 5.18, 6.7], [-2.59, 7.76, 6.67], [-2.58, 7.77, 10.33], [-0.0, 5.17, 10.34], [-5.17, 5.17, 14.0], [-2.59, 7.76, 14.0], [-2.63, 7.75, 17.7], [-5.21, 5.16, 17.62], [-5.35, 5.08, 21.28], [-2.7, 7.68, 21.34], [0.0, 0.0, 6.7], [2.59, 2.59, 6.67], [-7.75, 7.77, 10.33], [-5.18, 5.17, 10.34], [0.0, 0.0, 14.0], [2.59, 2.59, 14.0], [2.62, 2.65, 17.62], [0.03, 0.06, 17.7], [0.06, 0.15, 21.51], [2.7, 2.75, 21.16], [0.0, 5.18, 6.7], [-2.59, 2.59, 6.67], [-2.58, 2.6, 10.33], [5.17, 5.17, 10.34], [-0.0, 5.17, 14.0], [-2.59, 2.59, 14.0], [-2.61, 2.58, 17.66], [-0.04, 5.18, 17.65], [-0.12, 5.1, 21.34], [-2.7, 2.6, 21.27], [-8.15, 4.68, 43.73], [1.49, 1.91, 42.87], [-6.45, 6.38, 41.94], [1.51, 1.93, 40.22], [-6.44, 6.39, 39.28], [-8.18, 4.65, 38.36], [-6.43, 6.4, 36.59], [-8.17, 4.67, 35.68], [1.47, 1.89, 34.77], [-8.15, 4.68, 33.0], [1.49, 1.91, 32.09], [-6.46, 6.38, 31.18], [1.5, 1.92, 29.41], [-6.45, 6.38, 28.5], [-8.19, 4.63, 27.56], [-6.42, 6.35, 25.82], [-8.17, 4.62, 24.93], [1.28, 1.71, 24.0], [-0.91, 2.61, 43.73], [-1.61, 5.01, 42.87], [0.79, 4.31, 41.94], [-1.59, 5.03, 40.22], [0.8, 4.32, 39.28], [-0.94, 2.58, 38.36], [0.81, 4.34, 36.59], [-0.93, 2.6, 35.68], [-1.63, 5.0, 34.77], [-0.91, 2.61, 33.0], [-1.62, 5.01, 32.09], [0.78, 4.31, 31.18], [-1.6, 5.03, 29.41], [0.79, 4.31, 28.5], [-0.97, 2.57, 27.56], [0.75, 4.31, 25.82], [-1.0, 2.56, 24.92], [-1.49, 5.02, 23.93], [3.23, 3.65, 43.73], [2.53, 6.05, 42.87], [-0.25, 0.17, 41.94], [2.54, 6.07, 40.22], [-0.24, 0.19, 39.28], [3.2, 3.62, 38.36], [-0.22, 0.2, 36.59], [3.21, 3.63, 35.68], [2.51, 6.03, 34.77], [3.23, 3.65, 33.0], [2.52, 6.05, 32.09], [-0.25, 0.17, 31.18], [2.54, 6.06, 29.41], [-0.26, 0.17, 28.49], [3.17, 3.58, 27.55], [4.9, 5.3, 25.83], [3.12, 3.53, 24.9], [2.48, 5.91, 24.1], [-4.01, 5.72, 43.73], [-4.72, 8.12, 42.87], [-2.32, 7.41, 41.94], [-4.7, 8.14, 40.22], [-2.31, 7.43, 39.28], [-4.05, 5.69, 38.36], [-2.29, 7.44, 36.59], [-4.03, 5.7, 35.68], [-4.74, 8.1, 34.77], [-4.02, 5.72, 33.0], [-4.72, 8.11, 32.09], [-2.32, 7.41, 31.18], [-4.7, 8.13, 29.41], [-2.31, 7.42, 28.52], [-4.03, 5.7, 27.54], [-2.23, 7.45, 25.83], [-3.97, 5.75, 24.91], [-4.81, 8.13, 24.07], [0.13, 6.75, 43.73], [-5.75, 3.98, 42.87], [-3.35, 3.28, 41.94], [-5.73, 4.0, 40.22], [-3.34, 3.29, 39.28], [0.09, 6.72, 38.36], [-3.33, 3.3, 36.59], [0.11, 6.74, 35.68], [-5.77, 3.96, 34.77], [0.12, 6.75, 33.0], [-5.75, 3.98, 32.09], [-3.36, 3.27, 31.18], [-5.74, 3.99, 29.41], [-3.35, 3.29, 28.52], [0.1, 6.73, 27.55], [-3.33, 3.36, 25.83], [0.14, 6.78, 24.92], [-5.69, 4.09, 23.92]], "relaxed_positions_A": [[-5.17, 5.18, 6.7], [-2.59, 7.76, 6.67], [-2.58, 7.77, 10.33], [-0.0, 5.17, 10.34], [-5.17, 5.17, 14.0], [-2.59, 7.76, 14.0], [-2.65, 7.74, 17.68], [-5.23, 5.15, 17.63], [-5.38, 5.06, 21.23], [-2.73, 7.66, 21.39], [0.0, 0.0, 6.7], [2.59, 2.59, 6.67], [-7.75, 7.77, 10.33], [-5.18, 5.17, 10.34], [0.0, 0.0, 14.0], [2.59, 2.59, 14.0], [2.61, 2.66, 17.61], [0.04, 0.07, 17.71], [0.08, 0.18, 21.42], [2.72, 2.78, 21.18], [0.0, 5.18, 6.7], [-2.59, 2.59, 6.67], [-2.58, 2.6, 10.33], [5.17, 5.17, 10.34], [0.0, 5.17, 14.0], [-2.59, 2.59, 14.0], [-2.62, 2.57, 17.66], [-0.05, 5.17, 17.66], [-0.15, 5.1, 21.29], [-2.73, 2.59, 21.32], [-8.15, 4.68, 43.71], [1.5, 1.9, 42.85], [-6.45, 6.37, 41.92], [1.51, 1.92, 40.2], [-6.44, 6.39, 39.26], [-8.18, 4.64, 38.34], [-6.43, 6.4, 36.57], [-8.16, 4.66, 35.66], [1.48, 1.89, 34.75], [-8.15, 4.67, 32.98], [1.49, 1.9, 32.07], [-6.46, 6.37, 31.16], [1.51, 1.92, 29.39], [-6.44, 6.38, 28.47], [-8.18, 4.63, 27.54], [-6.41, 6.34, 25.82], [-8.16, 4.62, 24.9], [1.31, 1.73, 24.04], [-0.9, 2.61, 43.71], [-1.61, 5.01, 42.85], [0.79, 4.3, 41.92], [-1.59, 5.03, 40.2], [0.8, 4.32, 39.26], [-0.94, 2.58, 38.34], [0.82, 4.33, 36.57], [-0.92, 2.59, 35.66], [-1.63, 4.99, 34.75], [-0.91, 2.6, 32.98], [-1.61, 5.0, 32.07], [0.79, 4.3, 31.16], [-1.6, 5.02, 29.39], [0.79, 4.31, 28.46], [-0.96, 2.56, 27.54], [0.75, 4.31, 25.82], [-0.98, 2.56, 24.89], [-1.48, 5.02, 23.94], [3.23, 3.64, 43.71], [2.53, 6.04, 42.85], [-0.24, 0.16, 41.92], [2.55, 6.06, 40.2], [-0.23, 0.18, 39.26], [3.2, 3.61, 38.34], [-0.22, 0.19, 36.57], [3.22, 3.62, 35.66], [2.51, 6.02, 34.75], [3.23, 3.64, 32.98], [2.53, 6.04, 32.07], [-0.25, 0.16, 31.16], [2.54, 6.05, 29.39], [-0.25, 0.16, 28.46], [3.17, 3.57, 27.54], [4.91, 5.31, 25.83], [3.13, 3.53, 24.88], [2.49, 5.91, 24.17], [-4.01, 5.71, 43.71], [-4.71, 8.11, 42.85], [-2.31, 7.41, 41.92], [-4.69, 8.13, 40.2], [-2.3, 7.42, 39.26], [-4.04, 5.68, 38.34], [-2.29, 7.43, 36.57], [-4.03, 5.69, 35.66], [-4.73, 8.09, 34.75], [-4.01, 5.71, 32.98], [-4.72, 8.11, 32.07], [-2.32, 7.4, 31.16], [-4.7, 8.12, 29.39], [-2.3, 7.42, 28.48], [-4.03, 5.69, 27.52], [-2.22, 7.45, 25.83], [-3.95, 5.76, 24.86], [-4.81, 8.14, 24.13], [0.13, 6.75, 43.71], [-5.75, 3.97, 42.85], [-3.35, 3.27, 41.92], [-5.73, 3.99, 40.2], [-3.34, 3.28, 39.26], [0.1, 6.71, 38.34], [-3.32, 3.29, 36.57], [0.11, 6.73, 35.66], [-5.77, 3.95, 34.75], [0.13, 6.74, 32.98], [-5.75, 3.97, 32.07], [-3.35, 3.26, 31.16], [-5.74, 3.98, 29.39], [-3.34, 3.29, 28.48], [0.11, 6.72, 27.52], [-3.32, 3.37, 25.82], [0.15, 6.79, 24.88], [-5.69, 4.09, 23.92]], "largest_force_eV_per_A": 0.056}, "run_times": ["structure search with the learned potential PET-MAD and D3 (120 atoms): 162 s on 16 vCPUs (AMD EPYC).", "r²SCAN+rVV10 potentials and edges of a bulk crystal in our DFT code, 2 runs (2 to 3 atoms): 3 to 10 s each on 16 vCPUs (AMD EPYC).", "HSE06 band edges of a bulk crystal in our DFT code, 2 runs (2 to 3 atoms): 5 to 6 s each on 16 vCPUs (AMD EPYC).", "r²SCAN+rVV10 relaxation of a slab in our DFT code, 3 runs (30 to 120 atoms): 26 to 734 s each on 16 vCPUs (AMD EPYC, Intel Xeon).", "r²SCAN+rVV10 single point of a slab in our DFT code, 3 runs (30 to 120 atoms): 18 to 102 s each on 16 vCPUs (AMD EPYC, Intel Xeon)."]}